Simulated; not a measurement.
{"formula": "AgScW2O8", "space_group": "C2/c", "property": "lattice thermal conductivity", "of": {"temperature_K": 300}, "method": {"name": "the phonons' Boltzmann equation with three-phonon, four-phonon and isotope scattering, and wave-like tunnelling between branches, on forces from r²SCAN", "program": "The DFT code, phono3py 4.13 and FourPhonon 1.3, with our own scripts for the force constants", "known_error": "In our test of r²SCAN near 300 K on 44 crystals that are bonded in three dimensions, it lay typically 13% above single crystals' measured values and 50% above polycrystals', and one in ten was off by a factor of 2."}, "notes": ["The crystal is taken as perfectly ordered, and any mixing of its elements on one kind of site, as in a solid solution, would usually lower the conductivity, and greatly if their masses differ widely.", "The conductivity is a mean over directions, for the perfect lattice as it is at 0 K, whether or not that survives to this temperature.", "The force constants were fitted to the forces in 70 randomly displaced supercells, with Born charges found by perturbation theory with r²SCAN.", "The strongest bonds set the cubic forces' share, which says little of a loosely held atom.", "The carriers' medians are weighted by the heat that each mode carries, and that of the free path needn't be the product of the other two. These medians follow whichever modes still carry the heat, so more scattering can raise them.", "The carriers' speed along a direction is only its part that way, and the figures that name no direction are of the mean.", "Branches are counted from the lowest at each wavevector.", "The phonons' mesh has 270 wavevectors, and a listed mode's share of the heat is that of all its equivalent wavevectors together. The modes nearest Γ also stand for the longer waves that the mesh misses, so their shares, and those of the lowest frequencies, depend on the mesh.", "Tunnelling between branches is in the conductivity, and is left out of the shares of the heat and of the medians.", "Wavevectors q are in the reciprocal axes of the conventional cell.", "The values leave out spin–orbit coupling.", "The remaining notes are on the crystal's structure and ground state.", "r²SCAN puts Cu's and Ag's filled d levels too high, so such a compound's gap is typically 0.8 to 1.5 eV too narrow, and can close."], "values": {"conductivity_W_per_m_K": 3.5, "conductivity_by_axis_W_per_m_K": {"a": 3.1, "b": 2.3, "c": 5.2}, "isotopically_pure_conductivity_W_per_m_K": 3.5, "conductivity_in_100_nm_grains_W_per_m_K": 2.8, "conductivity_by_axis_within_one_100_nm_grain_W_per_m_K": {"a": 2.6, "b": 1.8, "c": 4.0}, "frequency_below_which_heat_is_carried_in_100_nm_grains_cm-1": {"50%": 62, "90%": 326}, "percent_of_heat_by_the_lowest_three_branches_in_100_nm_grains": 55, "lattice_thermal_diffusivity_mm2_per_s": 1.4, "isochoric_heat_capacity_MJ_per_m3_K": 2.54, "heat_carriers": {"median_free_path_nm": 22, "median_speed_km_per_s": 2.3, "median_lifetime_ps": 8.7, "percent_of_heat_capacity_that_carries_half_the_heat": 1.1}, "heat_carriers_along_the_best_direction": {"median_speed_km_per_s": 2.0, "median_lifetime_ps": 8.9, "percent_of_heat_capacity_that_carries_half_the_heat": 0.74}, "heat_carriers_along_the_worst_direction": {"median_speed_km_per_s": 1.8, "median_lifetime_ps": 11, "percent_of_heat_capacity_that_carries_half_the_heat": 0.33}, "frequency_below_which_heat_is_carried_cm-1": {"50%": 53, "90%": 267}, "percent_of_heat_by_frequency_cm-1": {"0 to 100": 79, "100 to 200": 7, "200 to 300": 6, "300 to 400": 2, "400 to 500": 1, "500 to 600": 1, "over 600": 5}, "percent_of_heat_by_branch": {"1": 21, "2": 25, "3": 18, "4": 4, "5": 2, "6": 3, "7 to 72": 26}, "modes_that_carry_the_most_heat": [{"branch": 3, "at": "q = (0, 0, 1/9)", "equivalent_wavevectors": 2, "frequency_cm-1": 41, "speed_km_per_s": 5.4, "lifetime_ps": 27, "percent_of_heat": 4.4}, {"branch": 2, "at": "q = (0, 0, 1/9)", "equivalent_wavevectors": 2, "frequency_cm-1": 21, "speed_km_per_s": 2.9, "lifetime_ps": 58, "percent_of_heat": 2.7}, {"branch": 3, "at": "q = (0, 1/3, 1/9)", "equivalent_wavevectors": 4, "frequency_cm-1": 59, "speed_km_per_s": 4.4, "lifetime_ps": 10, "percent_of_heat": 2.4}, {"branch": 3, "at": "q = (1/5, 0, 0)", "equivalent_wavevectors": 2, "frequency_cm-1": 32, "speed_km_per_s": 4.5, "lifetime_ps": 23, "percent_of_heat": 2.3}, {"branch": 2, "at": "q = (1/5, 1/3, 0)", "equivalent_wavevectors": 4, "frequency_cm-1": 30, "speed_km_per_s": 2.9, "lifetime_ps": 22, "percent_of_heat": 2.1}, {"branch": 3, "at": "q = (0, 1/3, 0)", "equivalent_wavevectors": 2, "frequency_cm-1": 43, "speed_km_per_s": 4.4, "lifetime_ps": 13, "percent_of_heat": 2.0}, {"branch": 1, "at": "q = (0, 0, 1/9)", "equivalent_wavevectors": 2, "frequency_cm-1": 19, "speed_km_per_s": 2.8, "lifetime_ps": 37, "percent_of_heat": 1.6}, {"branch": 2, "at": "q = (0, 1/3, 1/9)", "equivalent_wavevectors": 4, "frequency_cm-1": 32, "speed_km_per_s": 2.8, "lifetime_ps": 17, "percent_of_heat": 1.6}], "heat_capacity_weighted_anharmonic_linewidth_percent_of_frequency": 2.2, "cubic_forces_at_classical_thermal_displacements_percent_of_harmonic": 14, "four_phonon_percent_of_heat_carrying_phonons_scattering": 9, "tunnelling_percent_of_conductivity": 12}, "structure": {"cell": {"a": 9.889, "b": 11.851, "c": 5.044, "beta": 90.28}, "sites": [["Ag", "4e", 0, 0.1498, 0.25], ["Sc", "4e", 0, 0.6675, 0.25], ["W", "8f", 0.246, 0.4111, 0.2594], ["O", "8f", 0.1197, 0.3279, 0.0941], ["O", "8f", 0.135, 0.1932, 0.638], ["O", "8f", 0.138, 0.4387, 0.5722], ["O", "8f", 0.1575, 0.0398, 0.0387]], "relaxed_in": "r²SCAN", "starting_structure": "a guess, made by putting other elements into another crystal's structure, and relaxing or resizing it with learned potentials"}, "ground_state": {"method": "r²SCAN", "program": "dft", "energy_above_hull_meV_per_atom": 0, "magnetic_order": "none"}, "notes_on_the_results": {"notes": ["The conductivity would be 9% higher without four-phonon scattering, and unchanged in the relaxation-time approximation.", "Our own correction for the longest sound waves, which phono3py's mesh samples poorly, gives 12% of the conductivity.", "The grains' walls are taken to scatter every phonon. The conductivity in grains includes 0.42 W/(m K) of tunnelling, which was calculated again with the walls' scattering added to the modes' widths. The values by axis within one grain include tunnelling.", "Tunnelling isn't calculated again for the mean values without four-phonon scattering and with one isotope of each element, but is held at 0.42 W/(m K).", "By the fitted force constants, the lowest optical mode at Γ is 57 cm⁻¹, with 60% of its kinetic energy on Ag and 29% on W; and the lowest mode of the waves that double the cell, at q = (1/2, 1/2, 0), is 39 cm⁻¹, with 52% of its kinetic energy on W, 25% on Ag and 16% on O. Under 40 cm⁻¹ the fit can be off by tens of cm⁻¹, and can hide a weak instability. A mode can be low because its atoms are heavy, so these shares needn't show which atom is held most loosely.", "A separate calculation of its harmonic spectrum, by frozen waves, found no imaginary mode at its own wavevectors."]}, "run_times": {"this_property": ["Drawing of randomly displaced supercells: 2 s on 4 vCPUs (AMD EPYC).", "r²SCAN single point, 66 runs: from 8 s (120 atoms, 2 k-points) to 75 s (120 atoms, 2×2×2 k-mesh) on 16 vCPUs, summing to 23 min.", "r²SCAN single point, 8 runs: from 22 s (96 atoms, 2 k-points) to 31 s (72 atoms, 4 k-points) on 4 vCPUs, summing to 3.2 min.", "r²SCAN DFPT permittivity and Born charges with their ground state (24 atoms, 54 k-points, further k-points of its own for the field's response): 28 s on 16 vCPUs (AMD EPYC).", "phono3py and FourPhonon, phonon Boltzmann transport with three-phonon scattering and randomly sampled four-phonon processes, after a fit of force constants to given forces (24 atoms, 270 three-phonon q-points): 5.8 min on 16 vCPUs (AMD EPYC).", "Together these used 8.1 vCPU-hours."]}}